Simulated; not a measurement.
{"material": "Pbca ZnSb(010) on I4₁/amd BaCu₂O₂(112)", "family": "junctions of semiconductors and insulators", "design": {"substrate": "BaCu2O2", "film": "ZnSb", "fit": 1}, "method": "One abrupt interface between two stoichiometric slabs in vacuum, at 0 K, with the film strained to the substrate. Indices are on the axes of each space group's standard setting. Each crystal was relaxed beforehand in r²SCAN+rVV10 in VASP. The learned potential PET-MAD ranked its faces and endings, and with D3 chose the arrangement, and but for magnetic metals and some other magnets set the film's thinning and inner displacements and each slab's far face, which DFT holds as they are. r²SCAN+rVV10 in our DFT code (PAW, 480 eV, dipole correction) relaxed up to 6 Å on each side of the interface, and the same atoms of each slab alone, for up to three pairs of endings. The values are those of the pair with the highest work of separation less the cost of its two cuts, which is the potential's. Band edges are those of the unstrained bulk crystals in HSE06, plus any spin–orbit shift, lined up by the atoms' potentials in each slab's middle, and followed to the interface along any field there. The spin–orbit shifts of BaCu₂O₂ and ZnSb are from r²SCAN in VASP.", "check_against_measurements": {"summary": "The valence offsets were compared with published measurements on 103 pairs, whatever face was measured, and the conduction offsets on 40, many of them derived from measured gaps. They were 0.91 and 0.93 eV off (root mean square). Half of the valence offsets were within 0.38 eV, but 19 missed by over 1 eV, and the worst by 3.9 eV. Sorted afterwards, those with a face that is said to be made neutral by a partly filled plane, or with a warning of a field, did no better than predicting no change, and those with a gap of over 6 eV were about 1.2 eV off. The work and the dipole are unchecked. About a fifth of the library was added after this comparison: most of its magnets, ordered alloys and semimetals, every crystal of over 24 atoms, and those with Pr, Nd or a noble gas.", "properties": {"valence offset": {"bar": "missed, with a mean error in a change of 0.92 eV, against a bar of 0.35 and 1.76 for predicting no change", "least_change_taken_as_resolved": "0.95 eV"}, "conduction offset": {"bar": "missed, with a mean error in a change of 0.70 eV, against a bar of 0.35 and 1.42 for predicting no change", "least_change_taken_as_resolved": "0.95 eV"}}}, "known_limit": "Our DFT code often warns that a k-mesh, which is shifted off Γ, lacks the crystal's symmetry. For 107 bulk crystals with that warning, the HSE06 gaps were within 0.1 eV of VASP's. Its effect on the slabs is untested.", "warnings": ["Nothing tests how far the two crystals would react in time, or whether this interface could be grown. Other faces, endings or oxygen contents can give very different values."], "caution": "Some of these results are doubtful; see the notes after them.", "substrate": {"formula": "BaCu2O2", "space_group": "I4_1/amd", "lattice_lengths_A": [5.693, 5.693, 10.027], "face": "(112)", "cells_in_the_ending": 1, "outer_planes_before_relaxing": "CuO₂, Ba₂Cu₂ at 1.6 Å (the cut goes through a plane of Cu₂O₄, and leaves it partly filled, with CuO₂)", "on_the_relaxed_bare_face": "each element's outermost atom lies at a depth of 0.0 Å for Cu, 0.0 Å for O and 1.2 Å for Ba", "hse06_gap_eV": 2.58, "r2scan_rvv10_gap_without_spin_orbit_coupling_eV": 1.58, "spin_orbit_coupling_included": true, "bare_ionisation_energy_eV": 5.71, "bare_electron_affinity_eV": 3.13}, "film": {"formula": "ZnSb", "space_group": "Pbca", "lattice_lengths_A": [6.194, 7.691, 8.097], "face": "(010)", "cells_in_the_ending": 1, "outer_planes_before_relaxing": "Zn₂Sb₂, Zn₂Sb₂ at 1.5 Å", "on_the_relaxed_bare_face": "each element's outermost atom lies at a depth of 0.0 Å for Sb and 1.0 Å for Zn", "note": "The lattice lengths are the unstrained crystal's, and the bare levels the strained film's.", "hse06_gap_eV": 0.57, "r2scan_rvv10_gap_without_spin_orbit_coupling_eV": 0.43, "spin_orbit_coupling_included": true, "bare_ionisation_energy_eV": 4.61, "bare_electron_affinity_eV": 4.04}, "fit": "1 cell of ZnSb(010) on 1 of BaCu₂O₂(112), with [100] along [11-1], in 51.8 Å² and 108 atoms; the film is strained by +3.8% and −0.6% in the plane and −1.0% along its normal", "values": {"valence_offset_eV": 1.58, "conduction_offset_eV": -0.43, "work_of_separation_J_per_m2": 1.41, "shortest_distance_across_A": 1.93, "interface_dipole_eV": 0.47, "alignment": "straddling (type I), with the lower conduction edge in ZnSb and the higher valence edge in ZnSb"}, "standard_errors": {}, "definitions": {"valence_offset_eV": "The film's valence edge less the substrate's.", "conduction_offset_eV": "The film's conduction edge less the substrate's.", "work_of_separation_J_per_m2": "The energy to part the interface into two relaxed slabs, with the film still strained.", "shortest_distance_across_A": "The shortest distance between an atom of the substrate and one of the film.", "interface_dipole_eV": "How far joining raises the film's levels against the substrate's, from where a common vacuum level puts them."}, "search": ["the learned potential PET-MAD, with D3's dispersion, relaxed 32 placings, and has a work of separation of 1.41 J/m² for this one", "BaCu₂O₂ ends, before relaxing and in one cell of its face, in CuO₂, Ba₂Cu₂ at 1.6 Å (the cut goes through a plane of Cu₂O₄, and leaves it partly filled, with CuO₂)", "ZnSb ends, before relaxing and in one cell of its face, in Zn₂Sb₂, Zn₂Sb₂ at 1.5 Å"], "other_endings": [], "bonding": "shortest distance across 1.93 Å (Zn–O, the film's atom first); contacts within 1.17 times their covalent radii and 0.7 Å of both atoms' shortest: Zn–O 3.9 per nm² at 1.93 Å, Zn–Cu 1.9 per nm² at 2.53 Å, Sb–Cu 1.9 per nm² at 2.54 Å, Sb–Ba 3.9 per nm² at 3.47–3.81 Å", "structure": {"cell_A": [[6.429, 0.0, 0.0], [0.0, 8.051, 0.0], [0.0, 0.0, 53.76]], "symbols": "O Cu O Ba Ba Cu Cu O O Cu Cu O O Ba Ba Cu Cu O O Cu Cu O O Ba Ba Cu Cu O O Cu Cu O O Ba Ba Cu Cu O O Cu Cu O O Ba Ba Cu Cu O O Cu Cu O O Ba Ba Cu Cu O Cu O Zn Zn Sb Sb Sb Sb Zn Zn Zn Zn Sb Sb Sb Sb Zn Zn Zn Zn Sb Sb Sb Sb Zn Zn Zn Zn Sb Sb Sb Sb Zn Zn Zn Zn Sb Sb Sb Sb Zn Zn Zn Zn Sb Sb Sb Sb Zn Zn", "substrate_atoms": 60, "positions_from_the_learned_potential_A": [[5.76, 6.01, 6.71], [0.6, 4.77, 6.57], [2.1, 3.77, 6.63], [3.59, 5.54, 7.73], [0.25, 7.87, 8.0], [6.06, 3.55, 8.3], [1.83, 2.73, 8.05], [1.63, 1.83, 9.62], [4.84, 3.99, 9.64], [3.14, 0.82, 9.64], [6.22, 5.23, 10.02], [4.72, 7.98, 9.61], [1.45, 6.06, 9.69], [5.96, 1.96, 11.17], [2.74, 4.03, 11.13], [1.25, 7.08, 11.18], [4.45, 6.96, 11.12], [4.12, 6.04, 12.68], [0.9, -0.0, 12.68], [5.65, 5.03, 12.74], [2.43, 1.01, 12.74], [0.74, 4.03, 12.81], [3.96, 2.01, 12.81], [2.08, 6.04, 14.31], [5.3, -0.0, 14.31], [3.69, 3.02, 14.31], [0.48, 3.02, 14.31], [0.21, 2.01, 15.82], [3.42, 4.03, 15.82], [1.74, 1.01, 15.88], [4.95, 5.03, 15.88], [3.26, -0.0, 15.95], [0.05, 6.04, 15.95], [4.6, 2.01, 17.45], [1.39, 4.03, 17.45], [6.21, 7.04, 17.45], [3.0, 7.04, 17.45], [2.73, 6.04, 18.95], [5.94, -0.0, 18.95], [4.26, 5.03, 19.02], [1.04, 1.01, 19.02], [5.78, 4.03, 19.08], [2.57, 2.01, 19.08], [0.71, 6.08, 20.57], [3.89, 0.03, 20.62], [2.25, 2.99, 20.59], [5.59, 2.98, 20.56], [5.3, 1.99, 22.06], [2.02, 4.02, 22.08], [0.37, 0.93, 22.2], [3.57, 4.95, 22.06], [1.85, 7.9, 22.37], [5.08, 5.95, 22.11], [3.19, 2.02, 23.81], [0.02, 4.07, 23.62], [4.78, 6.93, 23.61], [1.55, 7.12, 24.05], [4.42, 0.07, 24.91], [6.16, 0.75, 24.79], [0.98, 2.1, 24.91], [3.34, 4.06, 46.17], [0.14, 6.28, 46.16], [1.6, 2.34, 47.19], [4.81, 7.99, 47.19], [6.13, 3.79, 45.63], [2.92, 6.54, 45.62], [4.06, 1.76, 45.46], [0.85, 0.52, 45.46], [0.91, 4.18, 43.29], [4.13, 6.15, 43.28], [2.97, 2.3, 43.1], [6.19, 8.03, 43.1], [4.83, 4.0, 41.84], [1.63, 6.33, 41.84], [0.45, 2.13, 41.69], [3.67, 0.15, 41.69], [3.67, 4.18, 39.47], [0.45, 6.15, 39.47], [1.63, 2.29, 39.32], [4.84, 8.03, 39.32], [6.22, 4.0, 38.04], [3.01, 6.33, 38.03], [4.18, 2.12, 37.88], [0.96, 0.16, 37.88], [0.96, 4.19, 35.67], [4.18, 6.15, 35.66], [3.0, 2.3, 35.51], [6.22, 8.03, 35.51], [4.83, 4.0, 34.23], [1.63, 6.33, 34.23], [0.45, 2.13, 34.08], [3.67, 0.15, 34.08], [3.67, 4.18, 31.85], [0.45, 6.15, 31.85], [1.63, 2.29, 31.71], [4.84, 8.03, 31.7], [6.2, 4.01, 30.46], [2.96, 6.32, 30.47], [4.15, 2.12, 30.27], [0.93, 0.16, 30.28], [0.8, 4.29, 28.04], [4.12, 6.05, 28.15], [2.96, 2.31, 27.9], [6.21, 7.92, 27.92], [4.76, 4.03, 26.62], [1.65, 6.33, 26.45], [0.41, 2.18, 26.76], [3.68, 0.05, 26.7]], "relaxed_positions_A": [[5.76, 6.01, 6.71], [0.6, 4.77, 6.57], [2.1, 3.77, 6.63], [3.59, 5.54, 7.73], [0.25, 7.87, 8.0], [6.06, 3.55, 8.3], [1.83, 2.73, 8.05], [1.63, 1.83, 9.62], [4.84, 3.99, 9.64], [3.14, 0.82, 9.64], [6.22, 5.23, 10.02], [4.72, 7.98, 9.61], [1.45, 6.06, 9.69], [5.96, 1.96, 11.17], [2.74, 4.03, 11.13], [1.25, 7.08, 11.18], [4.45, 6.96, 11.12], [4.12, 6.04, 12.68], [0.9, 0.0, 12.68], [5.65, 5.03, 12.74], [2.43, 1.01, 12.74], [0.74, 4.03, 12.81], [3.96, 2.01, 12.81], [2.08, 6.04, 14.31], [5.3, 0.0, 14.31], [3.69, 3.02, 14.31], [0.48, 3.02, 14.31], [0.21, 2.01, 15.82], [3.42, 4.03, 15.82], [1.74, 1.01, 15.88], [4.95, 5.03, 15.88], [3.26, 0.0, 15.95], [0.05, 6.04, 15.95], [4.6, 2.01, 17.45], [1.39, 4.03, 17.45], [6.21, 7.04, 17.45], [3.0, 7.04, 17.45], [2.73, 6.04, 18.95], [5.94, 0.0, 18.95], [4.26, 5.03, 19.02], [1.04, 1.01, 19.02], [5.78, 4.03, 19.08], [2.57, 2.01, 19.08], [0.71, 6.08, 20.57], [3.89, 0.02, 20.62], [2.27, 2.99, 20.59], [5.56, 2.99, 20.56], [5.29, 1.98, 22.05], [2.02, 4.01, 22.08], [0.36, 0.92, 22.2], [3.57, 4.95, 22.05], [1.85, 7.9, 22.36], [5.08, 5.94, 22.12], [3.2, 2.01, 23.78], [0.02, 4.07, 23.61], [4.77, 6.92, 23.61], [1.52, 7.14, 24.05], [4.42, 0.07, 24.92], [6.14, 0.78, 24.77], [0.99, 2.11, 24.91], [3.33, 4.05, 46.21], [0.13, 6.27, 46.2], [1.59, 2.34, 47.23], [4.8, 7.98, 47.23], [6.12, 3.79, 45.67], [2.91, 6.53, 45.67], [4.05, 1.75, 45.5], [0.84, 0.52, 45.5], [0.9, 4.18, 43.33], [4.12, 6.15, 43.32], [2.96, 2.29, 43.14], [6.18, 8.03, 43.14], [4.82, 4.0, 41.89], [1.62, 6.32, 41.88], [0.44, 2.12, 41.74], [3.66, 0.15, 41.74], [3.66, 4.18, 39.51], [0.44, 6.14, 39.51], [1.62, 2.29, 39.36], [4.83, 8.03, 39.36], [6.21, 4.0, 38.08], [3.0, 6.32, 38.08], [4.17, 2.12, 37.93], [0.95, 0.15, 37.92], [0.95, 4.18, 35.71], [4.17, 6.14, 35.7], [2.99, 2.29, 35.55], [6.21, 8.02, 35.55], [4.82, 4.0, 34.27], [1.62, 6.32, 34.27], [0.44, 2.12, 34.12], [3.66, 0.15, 34.12], [3.66, 4.18, 31.9], [0.44, 6.14, 31.9], [1.62, 2.29, 31.75], [4.83, 8.03, 31.75], [6.22, 4.02, 30.48], [2.98, 6.31, 30.49], [4.17, 2.12, 30.3], [0.95, 0.14, 30.31], [0.8, 4.29, 28.04], [4.13, 6.06, 28.14], [2.96, 2.29, 27.94], [6.21, 7.94, 27.95], [4.74, 4.02, 26.63], [1.62, 6.35, 26.46], [0.4, 2.18, 26.75], [3.67, 0.06, 26.69]], "largest_force_eV_per_A": 0.032}, "notes_on_the_results": {"warnings": ["BaCu₂O₂'s bare levels, and so the dipole, are those of its partly filled plane, and may be far from a real surface's. So may the line-up, where the crystals hardly bond.", "Alone, the slab of BaCu₂O₂ has rearranged, moving an atom of Cu by 1.2 Å. Its bare levels are that slab's, and the work is measured against it.", "The comparison with measurements had no search of the whole zone, and took every spin–orbit shift from r²SCAN, so it doesn't test how the edges of ZnSb are found here."]}, "run_times": ["structure search with the learned potential PET-MAD and D3 (108 atoms): 206 s on 16 vCPUs (Intel Xeon).", "r²SCAN+rVV10 potentials and edges of a bulk crystal in our DFT code, 2 runs (10 to 16 atoms): 6 to 7 s each on 16 vCPUs (AMD EPYC).", "HSE06 band edges of a bulk crystal in our DFT code, 2 runs (10 to 16 atoms): 7 to 23 s each on 16 vCPUs (AMD EPYC).", "r²SCAN+rVV10 relaxation of a slab in our DFT code, 3 runs (48 to 108 atoms): 63 to 210 s each on 16 vCPUs (AMD EPYC, Intel Xeon).", "r²SCAN+rVV10 single point of a slab in our DFT code, 3 runs (48 to 108 atoms): 51 to 208 s each on 16 vCPUs (AMD EPYC).", "HSE06 band edges of BaCu₂O₂, at listed points and over the zone, in our DFT code (10 atoms): 18 s on 16 vCPUs (AMD EPYC).", "HSE06 band edges of ZnSb, at listed points and over the zone, in our DFT code (16 atoms): 21 s on 16 vCPUs (AMD EPYC)."]}